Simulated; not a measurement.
{"formula": "La2EuSi2", "space_group": "P4/mbm", "property": "magnetic ground state among collinear orders", "method": {"name": "r²SCAN", "program": "dft", "known_error": "On compounds whose moments are Eu's in our tests, it told rightly whether a magnet has a net moment or is an antiferromagnet in 40 of 65, gave a net moment to 25 of the 51 antiferromagnets, and gave moments to all 6 that have no magnetic order. Its competing phases and elements may have used any of our builds. Put on one zero, their energies agreed within 0.13 meV per atom in nine of ten, but about one magnetic run in fifty ended in another state."}, "notes": ["The moments are spins alone, and a site's is that within a sphere whose radius is about 0.4 of its atom's shortest bond.", "r²SCAN puts Eu's filled 4f levels too high, which narrows the gap of a compound of divalent Eu or closes it, and its volume can be 5% too small.", "r²SCAN can choose the wrong magnetic order in a metal."], "caution": "Some of these results are doubtful; see the notes after them.", "values": {"magnetic_order": "antiferromagnetic", "kind_of_order_is_decided_in_this_method": true, "net_moment_μB_per_formula_unit": 0.0, "site_moments_μB": {"Eu": [6.86, -6.86]}, "list_of_orders": [{"order": "the ground state's order (spins opposed in none of the Eu–Eu pairs at 4.50 Å and all at 5.59 Å)", "energy_meV_per_magnetic_atom": -12.4}, {"order": "spins opposed in none of the Eu–Eu pairs at 4.50 Å and half at 5.59 Å", "energy_meV_per_magnetic_atom": -8.8}, {"order": "spins opposed in all of the Eu–Eu pairs at 4.50 Å and half at 5.59 Å", "energy_meV_per_magnetic_atom": -7.8}, {"order": "spins opposed in all of the Eu–Eu pairs at 4.50 Å and all at 5.59 Å", "energy_meV_per_magnetic_atom": -7.5}, {"order": "parallel spins", "energy_meV_per_magnetic_atom": 0}]}, "structure": {"cell": {"a": 7.899, "c": 4.52}, "sites": [["La", "4g", 0.1773, 0.6773, 0], ["Eu", "2b", 0, 0, 0.5], ["Si", "4h", 0.392, 0.892, 0.5]], "relaxed_in": "r²SCAN", "starting_structure": "a guess, made by putting other elements into another crystal's structure, and relaxing or resizing it with learned potentials"}, "ground_state": {"method": "r²SCAN", "program": "dft", "energy_above_hull_meV_per_atom": 0}, "notes_on_the_results": {"notes": ["By their coarse meshes of k-points, the list's energies can be several meV off.", "Spins are parallel out to 4.52 Å, and opposed in all of the Eu–Eu pairs at 5.59 Å and in all at 7.19 Å. The spins form alternating (100) layers, 3.9 Å apart.", "This is the lowest state found from six collinear starts. The list's distances and energies, per Eu, are from rougher runs with fewer k-points, on the structure relaxed from parallel spins. With the two compared states relaxed and with the full k-points, this state lies 12.1 meV per Eu below parallel spins. The list leaves out further states, from −5.2 up."]}}